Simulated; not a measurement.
{"property": "segregation of a dopant, solute or vacancy to a planar fault", "host": "Pt", "host_structure": "fcc", "fault": "top of the slip by 1/6[1 1 -2] on (1 1 1)", "guest": "Be on a site of Pt", "series": ["Guests on sites of Pt at the top of the slip by 1/6[1 1 -2] on (1 1 1) in fcc Pt"], "definition": "A segregation energy is that of the cell with the guest at a site, less that with it at the reference, 10.3 Å from the fault's middle. A negative one means that the fault binds the guest. The crystal has slipped by 0.88 of the vector, where its energy is highest, so a negative one lowers the barrier to slip.", "method": "r²SCAN, with plane waves and PAW, in a fixed periodic cell of 120 sites, in which the faults lie 23 Å apart and the guest 9.7 Å from its images. The learned potential PET-MAD, which knows no charge, relaxed 15 starts, with the guest or its neighbours pushed off each site. r²SCAN relaxed every atom, from each ideal site and from a form off it, keeping each start's symmetry, with each atomic plane's centre held sideways. The plane waves faded out smoothly about a cutoff of 570 eV, with Gaussian smearing of 0.2 eV, and energies are taken to zero width. It was relaxed on 4×4×1 k-points, and its energy is on 7×7×2. The DFT code's search for lower electronic states ran on each final structure, on the coarser mesh, and included magnetic ones. PBEsol and RPBE repeated the main sites as single points on r²SCAN's structures, at 330 and 330 eV. The structures were scaled by 0.994 for PBEsol and 1.013 for RPBE, which brings the pure host to that functional's own volume. There is no spin–orbit coupling, and no vibration or temperature. Neighbours are listed out to 3.40 Å, or to 1.22 times the nearest one's distance if that is more.", "known_errors": "These segregation energies haven't been checked against measurements. Wider or longer cells, or denser k-meshes, moved the energies of ten substitutional solutes in nonmagnetic elemental metals by 0.005 eV (5%) on average, and at most by 0.02. Larger cells weren't tried in compounds. A search with three times the starts and no symmetry changed one of 13 cases drawn at random, none of them an interstitial, by over 0.01 eV. That was Ni in TiN, by 0.06, which can leave its site in several directions. A metal's expansion is an estimate, corrected by the finer mesh's stress and a guessed stiffness, and can differ by 0.05 Å from its relaxed structure's.", "segregation_energy_on_the_site_nearest_the_fault's_middle_eV": {"r2SCAN": 0.092, "PBEsol": 0.099, "RPBE": 0.066}, "agreement": "The methods agree on the sign. They span 0.033, or 39% of their mean size.", "lowest_site_near_the_fault": {"height_ang": -5.74, "segregation_energy_eV": {"r2SCAN": -0.037, "PBEsol": -0.03, "RPBE": -0.031}}, "sites": [{"height_ang": -1.17, "segregation_energy_eV": {"r2SCAN": 0.092, "PBEsol": 0.099, "RPBE": 0.066}, "r2SCAN": {"without_the_guest": {"neighbours_ang": "8 Pt at 2.787, 3 Pt at 2.806, 1 Pt at 2.950", "bader_charge_e": -0.01}, "neighbours_ang": "1 Pt at 2.488, 3 Pt at 2.499, 1 Pt at 2.513, 1 Pt at 2.721, 1 Pt at 2.770, 1 Pt at 2.896, 1 Pt at 2.989, 1 Pt at 3.020, 1 Pt at 3.085, 1 Pt at 3.106", "move_off_the_site_ang": 0.44, "bader_charge_e": 1.63, "segregation_on_the_coarser_mesh_eV": 0.104}}, {"height_ang": -3.47, "segregation_energy_eV": {"r2SCAN": -0.011, "PBEsol": -0.013, "RPBE": -0.016}, "r2SCAN": {"without_the_guest": {"neighbours_ang": "3 Pt at 2.782, 6 Pt at 2.787, 3 Pt at 2.806", "bader_charge_e": 0.01}, "neighbours_ang": "1 Pt at 2.529, 1 Pt at 2.578, 1 Pt at 2.586, 1 Pt at 2.626, 1 Pt at 2.635, 1 Pt at 2.731, 1 Pt at 2.746, 1 Pt at 2.834, 1 Pt at 2.841, 2 Pt at 2.849, 1 Pt at 2.935", "move_off_the_site_ang": 0.25, "bader_charge_e": 1.63, "segregation_on_the_coarser_mesh_eV": -0.011}}, {"height_ang": -5.74, "segregation_energy_eV": {"r2SCAN": -0.037, "PBEsol": -0.03, "RPBE": -0.031}, "r2SCAN": {"without_the_guest": {"neighbours_ang": "6 Pt at 2.784, 6 Pt at 2.787", "bader_charge_e": 0.0}, "neighbours_ang": "1 Pt at 2.633, 1 Pt at 2.646, 1 Pt at 2.653, 3 Pt at 2.716, 2 Pt at 2.734, 1 Pt at 2.743, 2 Pt at 2.751, 1 Pt at 2.754", "move_off_the_site_ang": 0.06, "bader_charge_e": 1.63, "segregation_on_the_coarser_mesh_eV": -0.046}}, {"height_ang": -8.01, "segregation_energy_eV": {"r2SCAN": -0.016}, "r2SCAN": {"without_the_guest": {"neighbours_ang": "12 Pt at 2.786", "bader_charge_e": 0.0}, "neighbours_ang": "1 Pt at 2.678, 3 Pt at 2.693, 2 Pt at 2.705, 2 Pt at 2.712, 1 Pt at 2.717, 2 Pt at 2.744, 1 Pt at 2.764", "move_off_the_site_ang": 0.03, "bader_charge_e": 1.63, "segregation_on_the_coarser_mesh_eV": -0.025}}, {"height_ang": -10.29, "role": "the reference", "stands_at_eV": 0.0, "r2SCAN": {"without_the_guest": {"neighbours_ang": "12 Pt at 2.787", "bader_charge_e": 0.0}, "neighbours_ang": "2 Pt at 2.691, 2 Pt at 2.702, 2 Pt at 2.706, 2 Pt at 2.714, 1 Pt at 2.719, 2 Pt at 2.739, 1 Pt at 2.751", "move_off_the_site_ang": 0.02, "bader_charge_e": 1.63}}], "change_in_the_fault's_energy_for_each_percent_of_those_sites_mJ_per_m2": {"about": "It's an estimate for dilute guests spread at random, with no segregation. One part sums the energies on the 6 atomic planes of Pt nearest the fault, and is uncertain by about 2.3, from the reference alone. The other is from the fault's own stress, as each per cent changes the lattice by −0.11%, taken as alike along all axes.", "r2SCAN": -2.7, "its_parts": {"from_the_sites": 2.1, "from_the_lattice": -4.8}}, "relaxation_volume_at_the_reference_from_the_cell's_pressure_r2SCAN_ang3": -5.1, "clean_fault_r2SCAN": {"energy_mJ_per_m2": 338, "expansion_along_the_normal_ang": 0.09, "volume_for_each_site_ang3": 15.37}, "perfect_crystal_r2SCAN": {"space_group": "Fm-3m (225)", "unstrained_cell_to_which_the_indices_refer": {"a_ang": 3.942, "b_ang": 3.942, "c_ang": 3.942, "alpha": 90.0, "beta": 90.0, "gamma": 90.0}, "bulk_modulus_at_fixed_shape_and_sites_GPa": 271}, "structures_r2SCAN": {"about": "The atoms are those nearest the guest, in Å from it, with z along the fault's normal.", "cell_ang": [[8.361, -4.827, 0.0], [0.0, 9.655, 0.0], [-0.167, 1.513, 22.847]], "at_a_height_of_-1.17_ang": ["Be 0.000 0.000 0.000", "Pt 0.088 1.608 1.896", "Pt -2.468 0.137 -0.358", "Pt -1.332 -0.795 1.960", "Pt 1.454 -0.763 1.886", "Pt -1.085 -2.238 -0.359", "Pt -1.106 2.459 -0.364", "Pt 1.605 -2.226 -0.371", "Pt -1.121 -0.672 -2.585", "Pt 1.634 2.479 -0.348", "Pt 2.997 0.135 -0.352", "Pt 0.243 1.682 -2.575", "Pt 1.601 -0.668 -2.576", "Pt -2.741 1.627 1.975", "Pt 0.061 -3.224 1.974", "Pt 2.884 1.640 1.977", "Pt -2.576 1.730 -2.647", "Pt 0.231 -3.135 -2.648", "Pt 0.076 0.017 4.240", "Pt 3.048 1.737 -2.637", "Pt -3.903 -2.279 -0.357", "Pt -4.113 -0.773 1.972", "Pt -1.326 4.003 1.966", "Pt 2.826 -3.185 1.962", "Pt -3.944 2.525 -0.362", "Pt 1.467 4.032 1.972", "Pt 0.235 -4.719 -0.360", "Pt -3.927 -0.676 -2.644", "Pt -2.528 -3.098 -2.643", "Pt -1.168 4.102 -2.645"], "at_the_reference": ["Be 0.000 0.000 0.000", "Pt 1.344 0.765 2.199", "Pt -0.012 1.549 -2.203", "Pt -1.368 0.766 2.198", "Pt 1.350 2.343 0.000", "Pt 1.345 -0.802 -2.206", "Pt -0.013 -1.585 2.195", "Pt 2.712 -0.020 -0.003", "Pt -1.369 -0.800 -2.205", "Pt -1.377 2.345 -0.001", "Pt -2.738 -0.019 -0.003", "Pt 1.351 -2.383 -0.004", "Pt -1.377 -2.382 -0.004", "Pt 2.800 1.608 -2.270", "Pt -0.012 3.233 2.266", "Pt 2.802 -1.643 2.265", "Pt -2.824 1.609 -2.270", "Pt -2.826 -1.642 2.263", "Pt -0.012 -3.266 -2.271", "Pt -0.012 1.592 4.499", "Pt 1.379 -0.822 4.497", "Pt 2.744 3.190 2.259", "Pt 4.141 0.767 2.257", "Pt 1.381 0.787 -4.507", "Pt -1.404 -0.822 4.496", "Pt -1.404 0.787 -4.507", "Pt -1.411 3.974 -2.263", "Pt 4.142 -0.800 -2.264", "Pt -2.767 3.191 2.259", "Pt -0.012 -1.626 -4.508"]}, "run_times": ["r²SCAN relaxation of the perfect crystal, in the DFT code (1 atoms): 16 s on 8 vCPUs (AMD EPYC).", "r²SCAN single points of the perfect crystal, in the DFT code (10 atoms): 279 s on 8 vCPUs (AMD EPYC).", "r²SCAN relaxations and single points along a slip, in the DFT code, 2 runs (10 atoms): 552 to 7,448 s each on 16 vCPUs (Intel Xeon, Intel Xeon 6975P-C).", "a search of a guest's sites and forms on the learned potential PET-MAD (120 atoms): 61 s on 16 vCPUs (Intel Xeon).", "r²SCAN runs of the wide cell without a guest, in the DFT code, 2 runs (120 atoms): 275 to 2,115 s each on 16 vCPUs (AMD EPYC, Intel Xeon 6975P-C).", "r²SCAN relaxation and single point of a guest at one site, in the DFT code, 10 runs (120 atoms): 89 to 159 s each on one H100.", "PBEsol search for the perfect crystal's volume, in the DFT code (1 atoms): 5 s on 8 vCPUs (AMD EPYC).", "PBEsol single points on r²SCAN's structures, in the DFT code, 4 runs (120 atoms): 1,198 to 1,612 s each on 16 vCPUs (Intel Xeon).", "RPBE search for the perfect crystal's volume, in the DFT code (1 atoms): 5 s on 8 vCPUs (AMD EPYC).", "RPBE single points on r²SCAN's structures, in the DFT code, 4 runs (120 atoms): 870 to 3,305 s each on 16 vCPUs (AMD EPYC, Intel Xeon, Intel Xeon 6975P-C)."]}